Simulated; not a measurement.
{"series": "Wet etching by peracetic acid with HF, as an oxidant, with 3 further water molecules: Si(SiH₃)–SiH₃, with H or OH on the centre", "what_changes": "the number of OH groups on the centre", "about": "These values are gathered from the members' own records, and the series may have further members that aren't given here. A pair of members is compared in the methods that have both. The methods disagree on it if two put it in opposite orders, each by more than any stated margin, and it's otherwise too close to tell if one is within that margin. Signs are counted likewise. A percentage is null where the mean size is within the margin. Agreement between methods doesn't show that they're right.", "quantities": [{"quantity": "the free-energy barrier at 25 °C, in kJ/mol, as the largest rise from the separate reactants, their complex or an intermediate", "methods_and_checks": ["Each cluster is a free molecule, whose name gives the bond that breaks after a dash, or as atoms 1 and 2 of its SMILES, and one step's rate isn't a film's etch rate. The functionals' values are def2-TZVPD single points by PySCF 2.15.1, in SMD water unless another continuum is named, on B3LYP-D4's structures, which a learned potential proposed, and with B3LYP-D4's vibrations. Any CCSD(T) is Psi4 1.11's DLPNO, with MP2's correction to the basis limit and ωB97M-V's solvation. The separate reactants are the cluster alone, and the etchant with its waters, each at 1 mol/L but for water, which is pure. Every method's barrier is along the path whose top is the lowest found by ωB97M-V, though it may start from a minimum beside that path, and every method's highest free energy is on that same path, which needn't be the lowest by the other methods. These calculations missed their check against measurements. ωB97M-V's barriers are 13 kJ/mol (17%) off on average for molecules in water, and order 49 of 53 clearly different pairs rightly, but its differences are about as far off as the measured ones are large. Against films' etch rates it's 27 kJ/mol (30%) off for Si, Ge and their compounds, and 44 (54%) too low for metals' oxides. It orders only 24 of 35 clear pairs of films rightly, and wrongly makes nitride faster than silica in dilute HF, and Ge slower than Si in H₂O₂.", "In our oxidations by peroxides, ωB97M-V is on average 14 kJ/mol (about 12% of the barrier) above CCSD(T) at 100 highest saddles whose O–O is over 1.7 Å, by up to 49, but on average level with it at 292 shorter ones. So a barrier with a long O–O is probably too high, and its choice between two mechanisms with unlike O–O lengths is unreliable.", "The products' complex is the lowest oxidised form that was found, which may lie further steps beyond the last saddle.", "The etchant's parts start together, and the cost of bringing them together from a dilute bath is left out."], "members": [{"member": "SiH(SiH₃)(OH)–SiH₃", "note": "Oxidation in several steps. Its zero leaves out the coming together of C₂H₄O₃ and HF from a dilute bath, whose free energy is +7 kJ/mol by ωB97M-V at 1 mol/L, from three waters round each.", "ωB97M-V": 81.9, "PBE0-D3(BJ)": 71.4, "r²SCAN-D4": 52.6, "LC-ωPBE-D3(BJ)": 93.3, "ωB97M-V in C-PCM": 85.9}, {"member": "Si(SiH₃)(OH)₂–SiH₃", "note": "Oxidation in several steps. Its zero leaves out the coming together of C₂H₄O₃ and HF from a dilute bath, whose free energy is +7 kJ/mol by ωB97M-V at 1 mol/L, from three waters round each.", "ωB97M-V": 79.2, "PBE0-D3(BJ)": 65.7, "r²SCAN-D4": 56.8, "LC-ωPBE-D3(BJ)": 92.0, "ωB97M-V in C-PCM": 83.3}], "agreement": {"margin": 4.0, "all methods": {"on_each_member's_sign": {"agree": 2, "disagree": 0}, "on_each_pair's_order": {"agree": 0, "disagree": 1}}, "PBE0-D3(BJ) against ωB97M-V": {"on_each_member's_sign": {"agree": 2, "disagree": 0}, "on_each_pair's_order": {"agree": 0, "disagree": 0, "too_close_to_tell": 1}, "mean_difference": -12.0, "mean_absolute_difference_as_percent_of_the_mean_size": 14.9, "mean_absolute_difference_in_changes_between_members_as_percent_of_their_mean_size": null}, "r²SCAN-D4 against ωB97M-V": {"on_each_member's_sign": {"agree": 2, "disagree": 0}, "on_each_pair's_order": {"agree": 0, "disagree": 0, "too_close_to_tell": 1}, "mean_difference": -25.9, "mean_absolute_difference_as_percent_of_the_mean_size": 32.1, "mean_absolute_difference_in_changes_between_members_as_percent_of_their_mean_size": null}, "LC-ωPBE-D3(BJ) against ωB97M-V": {"on_each_member's_sign": {"agree": 2, "disagree": 0}, "on_each_pair's_order": {"agree": 0, "disagree": 0, "too_close_to_tell": 1}, "mean_difference": 12.1, "mean_absolute_difference_as_percent_of_the_mean_size": 15.0, "mean_absolute_difference_in_changes_between_members_as_percent_of_their_mean_size": null}, "ωB97M-V in C-PCM against ωB97M-V": {"on_each_member's_sign": {"agree": 2, "disagree": 0}, "on_each_pair's_order": {"agree": 0, "disagree": 0, "too_close_to_tell": 1}, "mean_difference": 4.05, "mean_absolute_difference_as_percent_of_the_mean_size": 5.0, "mean_absolute_difference_in_changes_between_members_as_percent_of_their_mean_size": null}}}, {"quantity": "the path's highest free energy above the separate reactants at 25 °C, in kJ/mol", "methods_and_checks": ["Each cluster is a free molecule, whose name gives the bond that breaks after a dash, or as atoms 1 and 2 of its SMILES, and one step's rate isn't a film's etch rate. The functionals' values are def2-TZVPD single points by PySCF 2.15.1, in SMD water unless another continuum is named, on B3LYP-D4's structures, which a learned potential proposed, and with B3LYP-D4's vibrations. Any CCSD(T) is Psi4 1.11's DLPNO, with MP2's correction to the basis limit and ωB97M-V's solvation. The separate reactants are the cluster alone, and the etchant with its waters, each at 1 mol/L but for water, which is pure. Every method's barrier is along the path whose top is the lowest found by ωB97M-V, though it may start from a minimum beside that path, and every method's highest free energy is on that same path, which needn't be the lowest by the other methods. These calculations missed their check against measurements. ωB97M-V's barriers are 13 kJ/mol (17%) off on average for molecules in water, and order 49 of 53 clearly different pairs rightly, but its differences are about as far off as the measured ones are large. Against films' etch rates it's 27 kJ/mol (30%) off for Si, Ge and their compounds, and 44 (54%) too low for metals' oxides. It orders only 24 of 35 clear pairs of films rightly, and wrongly makes nitride faster than silica in dilute HF, and Ge slower than Si in H₂O₂.", "In our oxidations by peroxides, ωB97M-V is on average 14 kJ/mol (about 12% of the barrier) above CCSD(T) at 100 highest saddles whose O–O is over 1.7 Å, by up to 49, but on average level with it at 292 shorter ones. So a barrier with a long O–O is probably too high, and its choice between two mechanisms with unlike O–O lengths is unreliable.", "The products' complex is the lowest oxidised form that was found, which may lie further steps beyond the last saddle.", "The etchant's parts start together, and the cost of bringing them together from a dilute bath is left out."], "members": [{"member": "SiH(SiH₃)(OH)–SiH₃", "ωB97M-V": 81.9, "PBE0-D3(BJ)": 71.4, "r²SCAN-D4": 52.6, "LC-ωPBE-D3(BJ)": 93.3, "ωB97M-V in C-PCM": 85.9}, {"member": "Si(SiH₃)(OH)₂–SiH₃", "ωB97M-V": 79.2, "PBE0-D3(BJ)": 65.7, "r²SCAN-D4": 56.8, "LC-ωPBE-D3(BJ)": 92.0, "ωB97M-V in C-PCM": 83.3}], "agreement": {"margin": 4.0, "all methods": {"on_each_member's_sign": {"agree": 2, "disagree": 0}, "on_each_pair's_order": {"agree": 0, "disagree": 1}}, "PBE0-D3(BJ) against ωB97M-V": {"on_each_member's_sign": {"agree": 2, "disagree": 0}, "on_each_pair's_order": {"agree": 0, "disagree": 0, "too_close_to_tell": 1}, "mean_difference": -12.0, "mean_absolute_difference_as_percent_of_the_mean_size": 14.9, "mean_absolute_difference_in_changes_between_members_as_percent_of_their_mean_size": null}, "r²SCAN-D4 against ωB97M-V": {"on_each_member's_sign": {"agree": 2, "disagree": 0}, "on_each_pair's_order": {"agree": 0, "disagree": 0, "too_close_to_tell": 1}, "mean_difference": -25.9, "mean_absolute_difference_as_percent_of_the_mean_size": 32.1, "mean_absolute_difference_in_changes_between_members_as_percent_of_their_mean_size": null}, "LC-ωPBE-D3(BJ) against ωB97M-V": {"on_each_member's_sign": {"agree": 2, "disagree": 0}, "on_each_pair's_order": {"agree": 0, "disagree": 0, "too_close_to_tell": 1}, "mean_difference": 12.1, "mean_absolute_difference_as_percent_of_the_mean_size": 15.0, "mean_absolute_difference_in_changes_between_members_as_percent_of_their_mean_size": null}, "ωB97M-V in C-PCM against ωB97M-V": {"on_each_member's_sign": {"agree": 2, "disagree": 0}, "on_each_pair's_order": {"agree": 0, "disagree": 0, "too_close_to_tell": 1}, "mean_difference": 4.05, "mean_absolute_difference_as_percent_of_the_mean_size": 5.0, "mean_absolute_difference_in_changes_between_members_as_percent_of_their_mean_size": null}}}]}